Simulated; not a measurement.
{"title": "An anion takes a neighbour's proton and leaves (the surface: bare Cu₂O(111); the earlier steps: 2 × HBr; the atom: OH)", "sort": "an anion takes a neighbour's proton and leaves", "series": [{"series": "An anion takes a neighbour's proton and leaves (the earlier steps: 2 × HBr)", "what_changes": "the surface and its site", "here": "bare Cu₂O(111); OH"}], "method": "The structures were to be converged with r²SCAN+rVV10 on a slab, in VASP 6.6.1, after any search for them with a learned potential.", "no_result": "The step wasn't searched, since no OH of the relaxed surface has OH within 4.8 Å. That is a limit of the search, and doesn't show that the step can't happen.", "run_times": ["search for the lowest product with the learned potential PET-MAD and D3(BJ), 2 runs (98 to 100 atoms): 223 to 324 s each on 16 vCPUs (AMD EPYC, Intel Xeon).", "r²SCAN+rVV10 relaxation in VASP, with the learned potential PET-MAD choosing the steps, 8 runs (96 to 100 atoms): 696 to 1,553 s each on 32 vCPUs (AMD EPYC, Intel Xeon).", "r²SCAN+rVV10 single point in VASP, after a rough start in RPBE, 8 runs (96 to 100 atoms): 1,760 to 5,643 s each on 32 vCPUs (AMD EPYC, Intel Xeon).", "r²SCAN+rVV10 relaxation of a molecule in VASP, with the learned potential PET-MAD choosing the steps (2 atoms): 61 s on 8 vCPUs (AMD EPYC).", "r²SCAN+rVV10 single point of a molecule in VASP, after a rough start in RPBE (2 atoms): 95 s on 8 vCPUs (AMD EPYC).", "relaxations with the learned potential PET-MAD and D3(BJ), 2 runs (100 atoms): 138 to 394 s each on 8 vCPUs (AMD EPYC)."]}